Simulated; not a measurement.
{"series": "Thermal ALD from Ru(PhEt)(chd) and H2O", "what_changes": "the film or its face", "about": "These values are gathered from the members' own records, and the series may have further members that aren't given here. A pair of members is compared in the methods that have both. The methods disagree on it if two put it in opposite orders, each by more than any stated margin, and it's otherwise too close to tell if one is within that margin. Signs are counted likewise. A percentage is null where the mean size is within the margin. Agreement between methods doesn't show that they're right.", "quantities": [{"quantity": "the lowest temperature at which the film grows, limited or not, in K", "methods_and_checks": ["Our own mean-field simulations of thermal ALD on one face of the film, every 25 °C from 50 to 650 °C, with rate constants from plane-wave DFT: rev-vdW-DF2's structures and vibrations, and each functional's single points. The model has only the film's own surface and buries free carbon only where a quantity says so, so it can miss the decomposition that ends a real window. It assumes that by-products never return, so that an uphill cycle can run, that a dose of Si or B limits itself, and that just one layer of a compound film can react in a cycle, and mixes freely. It also assumes that H and a co-reactant's own species don't crowd the precursor's, though in DFT's layers they do. Many windows rest on that, so a note gives rev-vdW-DF2's value with shared crowding where it differs. Each cycle has its own list of steps, whose choice can change a carbon-bearing precursor's growth hundreds of times, and decide whether there is any. A full layer can jam, since a step's products need their whole size in it, which can give a false lack of growth. Growth can be very sensitive to those sizes: making one residue 7% smaller cut one cycle's a hundredfold, and giving fragments that differ only in H their own sizes, in place of one, moved some onsets by over 200 K, in several functionals alike. Growth counts as the film's where it's near its composition, the precursor doesn't go on depositing with its residues, and no one foreign solid stays favoured, with over one atom a nm² of its foreign elements on the face, through all the doses (in unlimited growth, the precursor's) of the last cycle, or of most of the last ones where they swing. One usually is after some dose, so a real film may be impure. Growth doesn't count as self-limited where a longer dose of the precursor, or of a co-reactant with Al or Zn, was found to raise the deposit steeply, to several layers. All four functionals put every checked deposition from a halide, a carbonyl or RuO4 too far uphill, by about half of its enthalpy's mean size, so a lack of growth, or etching, may be false even where they agree. This model missed our pass mark against published processes (70% of each outcome right, and temperatures within 50 K, better than guessing their median and 75% in order). So did an earlier version, whose cases guided its changes. It ran at its own doses, on flat faces, and is fitted to no case, but wasn't built blind to any. Growth counted, self-limited or not, at any temperature that the paper tried, unless one foreign solid stayed favoured. The figures are rev-vdW-DF2's. Its new cases are too few for a pass. Of 6 processes that grew the metal, it grew it in 3, but all of those are just old cases with one more dose. In 6 that grew an oxide or a nitride, it grew no metal, but nothing else either. For 7 precursors, its temperatures of decomposition were a mean 219 K from the published ones (42% of the absolute temperature; +162 K with its sign), or 120 K (23%; +40 K) if their carbon can become graphite, against 85 K for guessing their median. Many of the published ones are only upper bounds, and one is disputed. On the old cases, which are no test of the changes, it grew the metal in 19 of the 24 that did (RPBE in 4, and rev-vdW-DF2 in 2 if every adsorbate crowds every other), and wrongly in 3 of the 11 that didn't. It was off by 78 K (16%; +58 K) in 18 lowest reported temperatures of growth, against 47 K for guessing, and by 267 K (50%; +255 K) in 8 of decomposition, or 126 K (24%; +37 K) with graphite, against 86 K. Temperatures outside 50 to 650 °C count as those ends, and without graphite 9 of the 15 precursors didn't decompose below 650 °C. Most of the processes that grew the metal burn the ligands of Ru, Rh or Ir, and none confirms the model's growth from a chloride, or of a silicide or an aluminide. The model also missed our pass mark on published processes for Co, Cu, Ni, Pt, W and four nitrides, with no silicide or aluminide among them. They were listed beforehand, but the model was then changed after runs on closely related cycles, and a few weren't calculated. In rev-vdW-DF2 it grew the metal in 13 of 15 that did (7 if every adsorbate crowds every other, and 4 in RPBE), though two of those were only a Cu precursor's own decomposition. The count stayed at 13 until more of nitrogen's steps were added, which made it 14, but that came after these results had been seen, so the gain is no test. It grew the metal in just 2 of 12 more that had been set aside as poorer tests. It grew a conducting nitride in 2 of 10 that did, and only from 450 °C. Of 28 that gave an oxide, another nitride or nothing, it wrongly grew the conductor in 11 (4 with that crowding), and nothing in 14. With O₂ or O₃ as the only co-reactant, all 12 processes of Co, Cu, Ni and W really gave oxides, but it gave the metal in 7. It was off by a mean 122 K (23% of the absolute temperature; +89 K with its sign) in 11 lowest reported temperatures of growth, most of all on the nitrides, against 79 K for guessing their median. In 11 temperatures of decomposition, many only bounds and none on Cu or Ni, it was off by 264 K (51%; +264 K), or 135 K (26%; +84 K) with graphite, against 66 K. Those figures count as 650 °C the 2 that didn't grow below that, and the 7 that didn't decompose (1 with graphite)."], "members": [{"member": "Ru(0001)", "note": "None up to 923 K in RPBE. With shared crowding, none. How much of it would form wasn't calculated. At 375 °C rev-vdW-DF2 favours solid C after Ru(PhEt)(chd), by 0.71 eV an atom; and RuO2 after H2O, by 0.20 eV an atom. The model keeps such atoms on top, for another dose to remove, so a real film may be less pure, or that solid. The precursor's carbon has no sink in the model's main runs, so any that stays shuts the face, and limits the growth by assumption. A lack of deposition by the precursor alone, or a window's upper end, is therefore no sign that it's stable. In the other limit, if its carbon can also become graphite with no barrier, which may be too easy, the precursor alone first goes on depositing at 225 °C in rev-vdW-DF2. At 300 °C in rev-vdW-DF2; 325 to 350 °C in r²SCAN+rVV10; 275 °C in optB88-vdW the cycles don't settle, but swing, and their mean is given. Such swings need the model's uniform layer, and may not be real.", "r²SCAN+rVV10": 648.0}, {"member": "Ru(10-11)", "note": "None up to 923 K in RPBE. With shared crowding, none. How much of it would form wasn't calculated. At 375 °C rev-vdW-DF2 favours solid C after Ru(PhEt)(chd), by 0.61 eV an atom; and RuO2 after H2O, by 0.15 eV an atom. The model keeps such atoms on top, for another dose to remove, so a real film may be less pure, or that solid. The precursor's carbon has no sink in the model's main runs, so any that stays shuts the face, and limits the growth by assumption. A lack of deposition by the precursor alone, or a window's upper end, is therefore no sign that it's stable. In the other limit, if its carbon can also become graphite with no barrier, which may be too easy, the precursor alone first goes on depositing at 350 °C in rev-vdW-DF2.", "r²SCAN+rVV10": 648.0}, {"member": "Ru(10-15)", "note": "The cycles already deposit from 548 K in r²SCAN+rVV10 (solid C), and only the favouring of that solid keeps this from counting. How much of it would form wasn't calculated. At 275 °C rev-vdW-DF2 favours solid RuO2 after H2O, by 0.12 eV an atom. The model keeps such atoms on top, for another dose to remove, so a real film may be less pure, or that solid. At 275 °C in rev-vdW-DF2 the deposit rises in step with the precursor's dose, though the precursor alone deposits almost nothing. That run has only the shared steps, and may crowd the precursor's own O, N or Si differently, so either result may be false. In the model all sites are alike, and each fragment and top has the best place that was found, so on this face every site can act as the step's edge, and the terraces have no paths of their own. As the precursor lands, a ligand already lets go of much of its hold on the metal, so its binding includes that, and its first barriers aren't those of the whole molecule. Whether a search finds such a form is partly chance, and can make similar precursors' binding differ by over 2 eV. The precursor's carbon has no sink in the model's main runs, so any that stays shuts the face, and limits the growth by assumption. A lack of deposition by the precursor alone, or a window's upper end, is therefore no sign that it's stable. In the other limit, if its carbon can also become graphite with no barrier, which may be too easy, the precursor alone first goes on depositing at 275 °C in rev-vdW-DF2. At 300 to 325 °C in r²SCAN+rVV10; 225 °C in optB88-vdW the cycles don't settle, but swing, and their mean is given. Such swings need the model's uniform layer, and may not be real.", "rev-vdW-DF2": 523.0, "optB88-vdW": 423.0, "RPBE": 448.0}]}, {"quantity": "the lowest temperature at which the precursor by itself goes on depositing its metal, or a carbide, nitride, oxide or phosphide of it, in K", "methods_and_checks": ["Our own mean-field simulations of thermal ALD on one face of the film, every 25 °C from 50 to 650 °C, with rate constants from plane-wave DFT: rev-vdW-DF2's structures and vibrations, and each functional's single points. The model has only the film's own surface and buries free carbon only where a quantity says so, so it can miss the decomposition that ends a real window. It assumes that by-products never return, so that an uphill cycle can run, that a dose of Si or B limits itself, and that just one layer of a compound film can react in a cycle, and mixes freely. It also assumes that H and a co-reactant's own species don't crowd the precursor's, though in DFT's layers they do. Many windows rest on that, so a note gives rev-vdW-DF2's value with shared crowding where it differs. Each cycle has its own list of steps, whose choice can change a carbon-bearing precursor's growth hundreds of times, and decide whether there is any. A full layer can jam, since a step's products need their whole size in it, which can give a false lack of growth. Growth can be very sensitive to those sizes: making one residue 7% smaller cut one cycle's a hundredfold, and giving fragments that differ only in H their own sizes, in place of one, moved some onsets by over 200 K, in several functionals alike. Growth counts as the film's where it's near its composition, the precursor doesn't go on depositing with its residues, and no one foreign solid stays favoured, with over one atom a nm² of its foreign elements on the face, through all the doses (in unlimited growth, the precursor's) of the last cycle, or of most of the last ones where they swing. One usually is after some dose, so a real film may be impure. Growth doesn't count as self-limited where a longer dose of the precursor, or of a co-reactant with Al or Zn, was found to raise the deposit steeply, to several layers. All four functionals put every checked deposition from a halide, a carbonyl or RuO4 too far uphill, by about half of its enthalpy's mean size, so a lack of growth, or etching, may be false even where they agree. This model missed our pass mark against published processes (70% of each outcome right, and temperatures within 50 K, better than guessing their median and 75% in order). So did an earlier version, whose cases guided its changes. It ran at its own doses, on flat faces, and is fitted to no case, but wasn't built blind to any. Growth counted, self-limited or not, at any temperature that the paper tried, unless one foreign solid stayed favoured. The figures are rev-vdW-DF2's. Its new cases are too few for a pass. Of 6 processes that grew the metal, it grew it in 3, but all of those are just old cases with one more dose. In 6 that grew an oxide or a nitride, it grew no metal, but nothing else either. For 7 precursors, its temperatures of decomposition were a mean 219 K from the published ones (42% of the absolute temperature; +162 K with its sign), or 120 K (23%; +40 K) if their carbon can become graphite, against 85 K for guessing their median. Many of the published ones are only upper bounds, and one is disputed. On the old cases, which are no test of the changes, it grew the metal in 19 of the 24 that did (RPBE in 4, and rev-vdW-DF2 in 2 if every adsorbate crowds every other), and wrongly in 3 of the 11 that didn't. It was off by 78 K (16%; +58 K) in 18 lowest reported temperatures of growth, against 47 K for guessing, and by 267 K (50%; +255 K) in 8 of decomposition, or 126 K (24%; +37 K) with graphite, against 86 K. Temperatures outside 50 to 650 °C count as those ends, and without graphite 9 of the 15 precursors didn't decompose below 650 °C. Most of the processes that grew the metal burn the ligands of Ru, Rh or Ir, and none confirms the model's growth from a chloride, or of a silicide or an aluminide. The model also missed our pass mark on published processes for Co, Cu, Ni, Pt, W and four nitrides, with no silicide or aluminide among them. They were listed beforehand, but the model was then changed after runs on closely related cycles, and a few weren't calculated. In rev-vdW-DF2 it grew the metal in 13 of 15 that did (7 if every adsorbate crowds every other, and 4 in RPBE), though two of those were only a Cu precursor's own decomposition. The count stayed at 13 until more of nitrogen's steps were added, which made it 14, but that came after these results had been seen, so the gain is no test. It grew the metal in just 2 of 12 more that had been set aside as poorer tests. It grew a conducting nitride in 2 of 10 that did, and only from 450 °C. Of 28 that gave an oxide, another nitride or nothing, it wrongly grew the conductor in 11 (4 with that crowding), and nothing in 14. With O₂ or O₃ as the only co-reactant, all 12 processes of Co, Cu, Ni and W really gave oxides, but it gave the metal in 7. It was off by a mean 122 K (23% of the absolute temperature; +89 K with its sign) in 11 lowest reported temperatures of growth, most of all on the nitrides, against 79 K for guessing their median. In 11 temperatures of decomposition, many only bounds and none on Cu or Ni, it was off by 264 K (51%; +264 K), or 135 K (26%; +84 K) with graphite, against 66 K. Those figures count as 650 °C the 2 that didn't grow below that, and the 7 that didn't decompose (1 with graphite)."], "members": [{"member": "Ru(0001)", "note": "No temperature can be given in rev-vdW-DF2, r²SCAN+rVV10 and RPBE. The precursor's carbon has no sink in the model's main runs, so any that stays shuts the face, and limits the growth by assumption. A lack of deposition by the precursor alone, or a window's upper end, is therefore no sign that it's stable. In the other limit, if its carbon can also become graphite with no barrier, which may be too easy, the precursor alone first goes on depositing at 225 °C in rev-vdW-DF2.", "optB88-vdW": 773.0}, {"member": "Ru(10-11)", "note": "No temperature can be given in rev-vdW-DF2, r²SCAN+rVV10, optB88-vdW and RPBE. The precursor's carbon has no sink in the model's main runs, so any that stays shuts the face, and limits the growth by assumption. A lack of deposition by the precursor alone, or a window's upper end, is therefore no sign that it's stable. In the other limit, if its carbon can also become graphite with no barrier, which may be too easy, the precursor alone first goes on depositing at 350 °C in rev-vdW-DF2."}, {"member": "Ru(10-15)", "note": "No temperature can be given in rev-vdW-DF2. At 275 °C in rev-vdW-DF2 the deposit rises in step with the precursor's dose, though the precursor alone deposits almost nothing. That run has only the shared steps, and may crowd the precursor's own O, N or Si differently, so either result may be false. In the model all sites are alike, and each fragment and top has the best place that was found, so on this face every site can act as the step's edge, and the terraces have no paths of their own. As the precursor lands, a ligand already lets go of much of its hold on the metal, so its binding includes that, and its first barriers aren't those of the whole molecule. Whether a search finds such a form is partly chance, and can make similar precursors' binding differ by over 2 eV. The precursor's carbon has no sink in the model's main runs, so any that stays shuts the face, and limits the growth by assumption. A lack of deposition by the precursor alone, or a window's upper end, is therefore no sign that it's stable. In the other limit, if its carbon can also become graphite with no barrier, which may be too easy, the precursor alone first goes on depositing at 275 °C in rev-vdW-DF2.", "optB88-vdW": 423.0, "RPBE": 473.0}]}, {"quantity": "the lowest temperature at which one dose of the precursor by itself leaves a C atom a nm² in broken ligands, in K", "methods_and_checks": ["Our own mean-field simulations of thermal ALD on one face of the film, every 25 °C from 50 to 650 °C, with rate constants from plane-wave DFT: rev-vdW-DF2's structures and vibrations, and each functional's single points. The model has only the film's own surface and buries free carbon only where a quantity says so, so it can miss the decomposition that ends a real window. It assumes that by-products never return, so that an uphill cycle can run, that a dose of Si or B limits itself, and that just one layer of a compound film can react in a cycle, and mixes freely. It also assumes that H and a co-reactant's own species don't crowd the precursor's, though in DFT's layers they do. Many windows rest on that, so a note gives rev-vdW-DF2's value with shared crowding where it differs. Each cycle has its own list of steps, whose choice can change a carbon-bearing precursor's growth hundreds of times, and decide whether there is any. A full layer can jam, since a step's products need their whole size in it, which can give a false lack of growth. Growth can be very sensitive to those sizes: making one residue 7% smaller cut one cycle's a hundredfold, and giving fragments that differ only in H their own sizes, in place of one, moved some onsets by over 200 K, in several functionals alike. Growth counts as the film's where it's near its composition, the precursor doesn't go on depositing with its residues, and no one foreign solid stays favoured, with over one atom a nm² of its foreign elements on the face, through all the doses (in unlimited growth, the precursor's) of the last cycle, or of most of the last ones where they swing. One usually is after some dose, so a real film may be impure. Growth doesn't count as self-limited where a longer dose of the precursor, or of a co-reactant with Al or Zn, was found to raise the deposit steeply, to several layers. All four functionals put every checked deposition from a halide, a carbonyl or RuO4 too far uphill, by about half of its enthalpy's mean size, so a lack of growth, or etching, may be false even where they agree. This model missed our pass mark against published processes (70% of each outcome right, and temperatures within 50 K, better than guessing their median and 75% in order). So did an earlier version, whose cases guided its changes. It ran at its own doses, on flat faces, and is fitted to no case, but wasn't built blind to any. Growth counted, self-limited or not, at any temperature that the paper tried, unless one foreign solid stayed favoured. The figures are rev-vdW-DF2's. Its new cases are too few for a pass. Of 6 processes that grew the metal, it grew it in 3, but all of those are just old cases with one more dose. In 6 that grew an oxide or a nitride, it grew no metal, but nothing else either. For 7 precursors, its temperatures of decomposition were a mean 219 K from the published ones (42% of the absolute temperature; +162 K with its sign), or 120 K (23%; +40 K) if their carbon can become graphite, against 85 K for guessing their median. Many of the published ones are only upper bounds, and one is disputed. On the old cases, which are no test of the changes, it grew the metal in 19 of the 24 that did (RPBE in 4, and rev-vdW-DF2 in 2 if every adsorbate crowds every other), and wrongly in 3 of the 11 that didn't. It was off by 78 K (16%; +58 K) in 18 lowest reported temperatures of growth, against 47 K for guessing, and by 267 K (50%; +255 K) in 8 of decomposition, or 126 K (24%; +37 K) with graphite, against 86 K. Temperatures outside 50 to 650 °C count as those ends, and without graphite 9 of the 15 precursors didn't decompose below 650 °C. Most of the processes that grew the metal burn the ligands of Ru, Rh or Ir, and none confirms the model's growth from a chloride, or of a silicide or an aluminide. The model also missed our pass mark on published processes for Co, Cu, Ni, Pt, W and four nitrides, with no silicide or aluminide among them. They were listed beforehand, but the model was then changed after runs on closely related cycles, and a few weren't calculated. In rev-vdW-DF2 it grew the metal in 13 of 15 that did (7 if every adsorbate crowds every other, and 4 in RPBE), though two of those were only a Cu precursor's own decomposition. The count stayed at 13 until more of nitrogen's steps were added, which made it 14, but that came after these results had been seen, so the gain is no test. It grew the metal in just 2 of 12 more that had been set aside as poorer tests. It grew a conducting nitride in 2 of 10 that did, and only from 450 °C. Of 28 that gave an oxide, another nitride or nothing, it wrongly grew the conductor in 11 (4 with that crowding), and nothing in 14. With O₂ or O₃ as the only co-reactant, all 12 processes of Co, Cu, Ni and W really gave oxides, but it gave the metal in 7. It was off by a mean 122 K (23% of the absolute temperature; +89 K with its sign) in 11 lowest reported temperatures of growth, most of all on the nitrides, against 79 K for guessing their median. In 11 temperatures of decomposition, many only bounds and none on Cu or Ni, it was off by 264 K (51%; +264 K), or 135 K (26%; +84 K) with graphite, against 66 K. Those figures count as 650 °C the 2 that didn't grow below that, and the 7 that didn't decompose (1 with graphite)."], "members": [{"member": "Ru(0001)", "note": "None up to 923 K in RPBE. Perhaps lower in rev-vdW-DF2, r²SCAN+rVV10 and optB88-vdW. The precursor's carbon has no sink in the model's main runs, so any that stays shuts the face, and limits the growth by assumption. A lack of deposition by the precursor alone, or a window's upper end, is therefore no sign that it's stable. In the other limit, if its carbon can also become graphite with no barrier, which may be too easy, the precursor alone first goes on depositing at 225 °C in rev-vdW-DF2.", "rev-vdW-DF2": 323.0, "r²SCAN+rVV10": 323.0, "optB88-vdW": 323.0}, {"member": "Ru(10-11)", "note": "None up to 923 K in RPBE. Perhaps lower in rev-vdW-DF2, r²SCAN+rVV10 and optB88-vdW. The precursor's carbon has no sink in the model's main runs, so any that stays shuts the face, and limits the growth by assumption. A lack of deposition by the precursor alone, or a window's upper end, is therefore no sign that it's stable. In the other limit, if its carbon can also become graphite with no barrier, which may be too easy, the precursor alone first goes on depositing at 350 °C in rev-vdW-DF2.", "rev-vdW-DF2": 323.0, "r²SCAN+rVV10": 323.0, "optB88-vdW": 323.0}, {"member": "Ru(10-15)", "note": "Perhaps lower in rev-vdW-DF2, r²SCAN+rVV10, optB88-vdW and RPBE. At 275 °C in rev-vdW-DF2 the deposit rises in step with the precursor's dose, though the precursor alone deposits almost nothing. That run has only the shared steps, and may crowd the precursor's own O, N or Si differently, so either result may be false. In the model all sites are alike, and each fragment and top has the best place that was found, so on this face every site can act as the step's edge, and the terraces have no paths of their own. As the precursor lands, a ligand already lets go of much of its hold on the metal, so its binding includes that, and its first barriers aren't those of the whole molecule. Whether a search finds such a form is partly chance, and can make similar precursors' binding differ by over 2 eV. The precursor's carbon has no sink in the model's main runs, so any that stays shuts the face, and limits the growth by assumption. A lack of deposition by the precursor alone, or a window's upper end, is therefore no sign that it's stable. In the other limit, if its carbon can also become graphite with no barrier, which may be too easy, the precursor alone first goes on depositing at 275 °C in rev-vdW-DF2.", "rev-vdW-DF2": 323.0, "r²SCAN+rVV10": 323.0, "optB88-vdW": 323.0, "RPBE": 323.0}], "agreement": {"margin": 25.0, "all methods but RPBE": {"on_each_member's_sign": {"agree": 3, "disagree": 0}, "on_each_pair's_order": {"agree": 0, "disagree": 0, "too_close_to_tell": 3}}, "all methods": {"on_each_member's_sign": {"agree": 3, "disagree": 0}, "on_each_pair's_order": {"agree": 0, "disagree": 0, "too_close_to_tell": 3}}, "r²SCAN+rVV10 against rev-vdW-DF2": {"on_each_member's_sign": {"agree": 3, "disagree": 0}, "on_each_pair's_order": {"agree": 0, "disagree": 0, "too_close_to_tell": 3}, "mean_difference": 0.0, "mean_absolute_difference_as_percent_of_the_mean_size": 0.0, "mean_absolute_difference_in_changes_between_members_as_percent_of_their_mean_size": null}, "optB88-vdW against rev-vdW-DF2": {"on_each_member's_sign": {"agree": 3, "disagree": 0}, "on_each_pair's_order": {"agree": 0, "disagree": 0, "too_close_to_tell": 3}, "mean_difference": 0.0, "mean_absolute_difference_as_percent_of_the_mean_size": 0.0, "mean_absolute_difference_in_changes_between_members_as_percent_of_their_mean_size": null}}}, {"quantity": "the lowest temperature at which the precursor by itself goes on depositing if its carbon can also become graphite with no barrier, in K", "methods_and_checks": ["Our own mean-field simulations of thermal ALD on one face of the film, every 25 °C from 50 to 650 °C, with rate constants from plane-wave DFT: rev-vdW-DF2's structures and vibrations, and each functional's single points. The model has only the film's own surface and buries free carbon only where a quantity says so, so it can miss the decomposition that ends a real window. It assumes that by-products never return, so that an uphill cycle can run, that a dose of Si or B limits itself, and that just one layer of a compound film can react in a cycle, and mixes freely. It also assumes that H and a co-reactant's own species don't crowd the precursor's, though in DFT's layers they do. Many windows rest on that, so a note gives rev-vdW-DF2's value with shared crowding where it differs. Each cycle has its own list of steps, whose choice can change a carbon-bearing precursor's growth hundreds of times, and decide whether there is any. A full layer can jam, since a step's products need their whole size in it, which can give a false lack of growth. Growth can be very sensitive to those sizes: making one residue 7% smaller cut one cycle's a hundredfold, and giving fragments that differ only in H their own sizes, in place of one, moved some onsets by over 200 K, in several functionals alike. Growth counts as the film's where it's near its composition, the precursor doesn't go on depositing with its residues, and no one foreign solid stays favoured, with over one atom a nm² of its foreign elements on the face, through all the doses (in unlimited growth, the precursor's) of the last cycle, or of most of the last ones where they swing. One usually is after some dose, so a real film may be impure. Growth doesn't count as self-limited where a longer dose of the precursor, or of a co-reactant with Al or Zn, was found to raise the deposit steeply, to several layers. All four functionals put every checked deposition from a halide, a carbonyl or RuO4 too far uphill, by about half of its enthalpy's mean size, so a lack of growth, or etching, may be false even where they agree. This model missed our pass mark against published processes (70% of each outcome right, and temperatures within 50 K, better than guessing their median and 75% in order). So did an earlier version, whose cases guided its changes. It ran at its own doses, on flat faces, and is fitted to no case, but wasn't built blind to any. Growth counted, self-limited or not, at any temperature that the paper tried, unless one foreign solid stayed favoured. The figures are rev-vdW-DF2's. Its new cases are too few for a pass. Of 6 processes that grew the metal, it grew it in 3, but all of those are just old cases with one more dose. In 6 that grew an oxide or a nitride, it grew no metal, but nothing else either. For 7 precursors, its temperatures of decomposition were a mean 219 K from the published ones (42% of the absolute temperature; +162 K with its sign), or 120 K (23%; +40 K) if their carbon can become graphite, against 85 K for guessing their median. Many of the published ones are only upper bounds, and one is disputed. On the old cases, which are no test of the changes, it grew the metal in 19 of the 24 that did (RPBE in 4, and rev-vdW-DF2 in 2 if every adsorbate crowds every other), and wrongly in 3 of the 11 that didn't. It was off by 78 K (16%; +58 K) in 18 lowest reported temperatures of growth, against 47 K for guessing, and by 267 K (50%; +255 K) in 8 of decomposition, or 126 K (24%; +37 K) with graphite, against 86 K. Temperatures outside 50 to 650 °C count as those ends, and without graphite 9 of the 15 precursors didn't decompose below 650 °C. Most of the processes that grew the metal burn the ligands of Ru, Rh or Ir, and none confirms the model's growth from a chloride, or of a silicide or an aluminide. The model also missed our pass mark on published processes for Co, Cu, Ni, Pt, W and four nitrides, with no silicide or aluminide among them. They were listed beforehand, but the model was then changed after runs on closely related cycles, and a few weren't calculated. In rev-vdW-DF2 it grew the metal in 13 of 15 that did (7 if every adsorbate crowds every other, and 4 in RPBE), though two of those were only a Cu precursor's own decomposition. The count stayed at 13 until more of nitrogen's steps were added, which made it 14, but that came after these results had been seen, so the gain is no test. It grew the metal in just 2 of 12 more that had been set aside as poorer tests. It grew a conducting nitride in 2 of 10 that did, and only from 450 °C. Of 28 that gave an oxide, another nitride or nothing, it wrongly grew the conductor in 11 (4 with that crowding), and nothing in 14. With O₂ or O₃ as the only co-reactant, all 12 processes of Co, Cu, Ni and W really gave oxides, but it gave the metal in 7. It was off by a mean 122 K (23% of the absolute temperature; +89 K with its sign) in 11 lowest reported temperatures of growth, most of all on the nitrides, against 79 K for guessing their median. In 11 temperatures of decomposition, many only bounds and none on Cu or Ni, it was off by 264 K (51%; +264 K), or 135 K (26%; +84 K) with graphite, against 66 K. Those figures count as 650 °C the 2 that didn't grow below that, and the 7 that didn't decompose (1 with graphite)."], "members": [{"member": "Ru(0001)", "note": "No temperature can be given in RPBE. With shared crowding, 523 K. The precursor's carbon has no sink in the model's main runs, so any that stays shuts the face, and limits the growth by assumption. A lack of deposition by the precursor alone, or a window's upper end, is therefore no sign that it's stable. In the other limit, if its carbon can also become graphite with no barrier, which may be too easy, the precursor alone first goes on depositing at 225 °C in rev-vdW-DF2.", "rev-vdW-DF2": 498.0, "r²SCAN+rVV10": 548.0, "optB88-vdW": 498.0}, {"member": "Ru(10-11)", "note": "No temperature can be given in RPBE. The precursor's carbon has no sink in the model's main runs, so any that stays shuts the face, and limits the growth by assumption. A lack of deposition by the precursor alone, or a window's upper end, is therefore no sign that it's stable. In the other limit, if its carbon can also become graphite with no barrier, which may be too easy, the precursor alone first goes on depositing at 350 °C in rev-vdW-DF2.", "r²SCAN+rVV10": 673.0}, {"member": "Ru(10-15)", "note": "At 275 °C in rev-vdW-DF2 the deposit rises in step with the precursor's dose, though the precursor alone deposits almost nothing. That run has only the shared steps, and may crowd the precursor's own O, N or Si differently, so either result may be false. In the model all sites are alike, and each fragment and top has the best place that was found, so on this face every site can act as the step's edge, and the terraces have no paths of their own. As the precursor lands, a ligand already lets go of much of its hold on the metal, so its binding includes that, and its first barriers aren't those of the whole molecule. Whether a search finds such a form is partly chance, and can make similar precursors' binding differ by over 2 eV. The precursor's carbon has no sink in the model's main runs, so any that stays shuts the face, and limits the growth by assumption. A lack of deposition by the precursor alone, or a window's upper end, is therefore no sign that it's stable. In the other limit, if its carbon can also become graphite with no barrier, which may be too easy, the precursor alone first goes on depositing at 275 °C in rev-vdW-DF2.", "rev-vdW-DF2": 548.0, "optB88-vdW": 423.0, "RPBE": 473.0}]}, {"quantity": "the width of the film's window of self-limited growth up to 400 °C, in K (25 for each temperature in it)", "methods_and_checks": ["Our own mean-field simulations of thermal ALD on one face of the film, every 25 °C from 50 to 650 °C, with rate constants from plane-wave DFT: rev-vdW-DF2's structures and vibrations, and each functional's single points. The model has only the film's own surface and buries free carbon only where a quantity says so, so it can miss the decomposition that ends a real window. It assumes that by-products never return, so that an uphill cycle can run, that a dose of Si or B limits itself, and that just one layer of a compound film can react in a cycle, and mixes freely. It also assumes that H and a co-reactant's own species don't crowd the precursor's, though in DFT's layers they do. Many windows rest on that, so a note gives rev-vdW-DF2's value with shared crowding where it differs. Each cycle has its own list of steps, whose choice can change a carbon-bearing precursor's growth hundreds of times, and decide whether there is any. A full layer can jam, since a step's products need their whole size in it, which can give a false lack of growth. Growth can be very sensitive to those sizes: making one residue 7% smaller cut one cycle's a hundredfold, and giving fragments that differ only in H their own sizes, in place of one, moved some onsets by over 200 K, in several functionals alike. Growth counts as the film's where it's near its composition, the precursor doesn't go on depositing with its residues, and no one foreign solid stays favoured, with over one atom a nm² of its foreign elements on the face, through all the doses (in unlimited growth, the precursor's) of the last cycle, or of most of the last ones where they swing. One usually is after some dose, so a real film may be impure. Growth doesn't count as self-limited where a longer dose of the precursor, or of a co-reactant with Al or Zn, was found to raise the deposit steeply, to several layers. All four functionals put every checked deposition from a halide, a carbonyl or RuO4 too far uphill, by about half of its enthalpy's mean size, so a lack of growth, or etching, may be false even where they agree. This model missed our pass mark against published processes (70% of each outcome right, and temperatures within 50 K, better than guessing their median and 75% in order). So did an earlier version, whose cases guided its changes. It ran at its own doses, on flat faces, and is fitted to no case, but wasn't built blind to any. Growth counted, self-limited or not, at any temperature that the paper tried, unless one foreign solid stayed favoured. The figures are rev-vdW-DF2's. Its new cases are too few for a pass. Of 6 processes that grew the metal, it grew it in 3, but all of those are just old cases with one more dose. In 6 that grew an oxide or a nitride, it grew no metal, but nothing else either. For 7 precursors, its temperatures of decomposition were a mean 219 K from the published ones (42% of the absolute temperature; +162 K with its sign), or 120 K (23%; +40 K) if their carbon can become graphite, against 85 K for guessing their median. Many of the published ones are only upper bounds, and one is disputed. On the old cases, which are no test of the changes, it grew the metal in 19 of the 24 that did (RPBE in 4, and rev-vdW-DF2 in 2 if every adsorbate crowds every other), and wrongly in 3 of the 11 that didn't. It was off by 78 K (16%; +58 K) in 18 lowest reported temperatures of growth, against 47 K for guessing, and by 267 K (50%; +255 K) in 8 of decomposition, or 126 K (24%; +37 K) with graphite, against 86 K. Temperatures outside 50 to 650 °C count as those ends, and without graphite 9 of the 15 precursors didn't decompose below 650 °C. Most of the processes that grew the metal burn the ligands of Ru, Rh or Ir, and none confirms the model's growth from a chloride, or of a silicide or an aluminide. The model also missed our pass mark on published processes for Co, Cu, Ni, Pt, W and four nitrides, with no silicide or aluminide among them. They were listed beforehand, but the model was then changed after runs on closely related cycles, and a few weren't calculated. In rev-vdW-DF2 it grew the metal in 13 of 15 that did (7 if every adsorbate crowds every other, and 4 in RPBE), though two of those were only a Cu precursor's own decomposition. The count stayed at 13 until more of nitrogen's steps were added, which made it 14, but that came after these results had been seen, so the gain is no test. It grew the metal in just 2 of 12 more that had been set aside as poorer tests. It grew a conducting nitride in 2 of 10 that did, and only from 450 °C. Of 28 that gave an oxide, another nitride or nothing, it wrongly grew the conductor in 11 (4 with that crowding), and nothing in 14. With O₂ or O₃ as the only co-reactant, all 12 processes of Co, Cu, Ni and W really gave oxides, but it gave the metal in 7. It was off by a mean 122 K (23% of the absolute temperature; +89 K with its sign) in 11 lowest reported temperatures of growth, most of all on the nitrides, against 79 K for guessing their median. In 11 temperatures of decomposition, many only bounds and none on Cu or Ni, it was off by 264 K (51%; +264 K), or 135 K (26%; +84 K) with graphite, against 66 K. Those figures count as 650 °C the 2 that didn't grow below that, and the 7 that didn't decompose (1 with graphite)."], "members": [{"member": "Ru(0001)", "note": "With shared crowding, 0 K. The precursor's own deposition leaves 0 K of rev-vdW-DF2's window if its carbon can also become graphite with no barrier. At 375 °C rev-vdW-DF2 favours solid C after Ru(PhEt)(chd), by 0.71 eV an atom; and RuO2 after H2O, by 0.20 eV an atom. The model keeps such atoms on top, for another dose to remove, so a real film may be less pure, or that solid. The precursor's carbon has no sink in the model's main runs, so any that stays shuts the face, and limits the growth by assumption. A lack of deposition by the precursor alone, or a window's upper end, is therefore no sign that it's stable. In the other limit, if its carbon can also become graphite with no barrier, which may be too easy, the precursor alone first goes on depositing at 225 °C in rev-vdW-DF2. At 300 °C in rev-vdW-DF2; 325 to 350 °C in r²SCAN+rVV10; 275 °C in optB88-vdW the cycles don't settle, but swing, and their mean is given. Such swings need the model's uniform layer, and may not be real.", "RPBE": 0.0}, {"member": "Ru(10-11)", "note": "With shared crowding, 0 K. The precursor's own deposition leaves 25 K of rev-vdW-DF2's window if its carbon can also become graphite with no barrier. At 375 °C rev-vdW-DF2 favours solid C after Ru(PhEt)(chd), by 0.61 eV an atom; and RuO2 after H2O, by 0.15 eV an atom. The model keeps such atoms on top, for another dose to remove, so a real film may be less pure, or that solid. The precursor's carbon has no sink in the model's main runs, so any that stays shuts the face, and limits the growth by assumption. A lack of deposition by the precursor alone, or a window's upper end, is therefore no sign that it's stable. In the other limit, if its carbon can also become graphite with no barrier, which may be too easy, the precursor alone first goes on depositing at 350 °C in rev-vdW-DF2.", "RPBE": 0.0}, {"member": "Ru(10-15)", "note": "With shared crowding, 0 K. At 275 °C rev-vdW-DF2 favours solid RuO2 after H2O, by 0.12 eV an atom. The model keeps such atoms on top, for another dose to remove, so a real film may be less pure, or that solid. At 275 °C in rev-vdW-DF2 the deposit rises in step with the precursor's dose, though the precursor alone deposits almost nothing. That run has only the shared steps, and may crowd the precursor's own O, N or Si differently, so either result may be false. In the model all sites are alike, and each fragment and top has the best place that was found, so on this face every site can act as the step's edge, and the terraces have no paths of their own. As the precursor lands, a ligand already lets go of much of its hold on the metal, so its binding includes that, and its first barriers aren't those of the whole molecule. Whether a search finds such a form is partly chance, and can make similar precursors' binding differ by over 2 eV. The precursor's carbon has no sink in the model's main runs, so any that stays shuts the face, and limits the growth by assumption. A lack of deposition by the precursor alone, or a window's upper end, is therefore no sign that it's stable. In the other limit, if its carbon can also become graphite with no barrier, which may be too easy, the precursor alone first goes on depositing at 275 °C in rev-vdW-DF2. At 300 to 325 °C in r²SCAN+rVV10; 225 °C in optB88-vdW the cycles don't settle, but swing, and their mean is given. Such swings need the model's uniform layer, and may not be real.", "rev-vdW-DF2": 25.0, "optB88-vdW": 0.0, "RPBE": 0.0}]}]}